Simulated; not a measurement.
{"title": "Ordered monolayers of R–PO(OH)₂ (R = butyl) on bare AlN(10-10)", "method": "Plane-wave PAW DFT in VASP 6.6.1, at 0 K with no vibrations. rev-vdW-DF2 relaxed the structures, and r²SCAN+rVV10, optB88-vdW and BEEF-vdW are single points on those. The three vdW-DFs use VASP's recommended PAW datasets at 500 eV, and r²SCAN+rVV10 harder ones at 600 eV. The single points have real-space projectors, a dipole correction and on a metal a finer mesh of k-points than the relaxations. Smearing is Gaussian, of 0.15 eV on a metal and otherwise 0.03, and energies are extrapolated to none. At each density, rigid molecules with extended chains were packed from random starts, the learned potential PET-MAD-S with D3 relaxed and varied the best of those, and DFT relaxed the lowest few. The free molecule is the lowest of up to four conformers, with its chain extended. A second search on the potential began from the lowest arrangements of the heads and their protons that it had found with ethyl tails. Where a layer seemed to lie too high it had a further start, which was built from a like layer with another tail or on a like face, or came from a longer search on the potential.", "known_errors": "This kind of calculation missed our marks against measured monolayers, each of which was compared at its measured density, or else at the one with the lowest energy per molecule. For 33 layers the change of work function was off by 0.5 to 0.6 eV (69 to 87%, by the functional), mostly too negative, which is about as poor as guessing one value. Only 8 of those were measured from a clean face, and there rev-vdW-DF2 was off by 0.4 eV (56%). The tilts of 22 were off by 23° (109%), mostly too large. The thicknesses of 13 were off by 18%, and the densities of 18 by 19%, both mostly too small. The energies are unchecked. A second, harder search of 55 random layers found a packing over 0.1 eV lower for 3 of them, by up to 0.3 eV (16%). It moved their changes of work function, which depend strongly on the packing, by about 0.14 eV (12%) on average, and by up to 1.6 eV. Finer k-points moved 16 layers' energies by at most 0.02 eV (0.3% on average). The layer is a perfect crystal with at most three molecules in its cell, on a flat face. So small a cell can space the heads unevenly, which overstates a layer's crowding. A real layer has disordered chains, domains and pinholes, and may rebuild the face, as thiolates do on Cu, Ag and Au by binding adatoms. The search started from the stated form of the head, with acidic protons free to move, so another form may be lower. No barrier to forming the layer, or to its falling apart, was calculated. The energies leave out the entropy that a gas loses on binding, and any solvent, so they don't by themselves say which density forms. ", "face": {"name": "bare AlN(10-10)", "made": "The slab was cut from the bulk crystal, with 4 bilayers and a bare, relaxed back. The lowest 2 are held. It keeps the lattice constants of r²SCAN+rVV10, and was relaxed again in each layer's own cell."}, "molecule": {"formula": "C₄H₁₁O₃P", "smiles": "OP(=O)(O)CCCC", "R": "butyl"}, "equation": "R–PO(OH)₂ → RPO₃H* + H*", "notation": "* marks what is on the face, and a negative energy is downhill from the clean face and the gas. The H* is on one of the face's anions. A tilt is from the face's normal, and the thickness runs from the clean face's highest atom to each molecule's highest, both other than H, and is averaged over the cell's molecules. The change of work function is that of the vacuum level over the face, against that under the slab. It leaves out band bending.", "layers": [{"molecules_per_nm²": 4.32, "area_per_molecule_Å²": 23.2, "molecules_in_the_cell": 2, "k_points": "2×4", "energy_of_the_equation_per_molecule_eV": {"rev-vdW-DF2": -5.85, "r²SCAN+rVV10": -6.29, "optB88-vdW": -6.2, "BEEF-vdW": -5.5}, "energy_per_area_in_rev-vdW-DF2_eV_per_nm²": -25.3, "change_of_work_function_eV": {"rev-vdW-DF2": -0.77, "r²SCAN+rVV10": -0.68, "optB88-vdW": -0.76, "BEEF-vdW": -0.59}, "tilt_of_each_tail_degrees": [35, 46], "thickness_Å": 7.1, "gauche_bonds_within_the_cell's_tails": 0, "each_molecule's_bonds_to_the_face_Å": ["O–Al 1.79, O–Al 1.88, O–Al 1.89", "O–Al 1.77, O–Al 1.85, O–Al 1.89"], "packings_relaxed_with_the_potential": 480, "DFT's_other_packings_above_it_eV_per_molecule": [0.04, 0.32], "doubts": ["Some of these results are doubtful; see the notes after them."], "notes_on_the_results": {"doubts": ["Protons moved as it relaxed. In each cell the molecules have given 4 to the face, where by the equation they give 2. The values are of the relaxed structure.", "The molecules have pulled 1 Al a cell out of the face, so they may go on to etch it."]}}, {"molecules_per_nm²": 3.24, "area_per_molecule_Å²": 30.9, "molecules_in_the_cell": 1, "k_points": "3×4", "energy_of_the_equation_per_molecule_eV": {"rev-vdW-DF2": -6.8, "r²SCAN+rVV10": -7.23, "optB88-vdW": -7.11, "BEEF-vdW": -6.43}, "energy_per_area_in_rev-vdW-DF2_eV_per_nm²": -22.0, "change_of_work_function_eV": {"rev-vdW-DF2": 0.74, "r²SCAN+rVV10": 0.86, "optB88-vdW": 0.76, "BEEF-vdW": 0.93}, "tilt_of_each_tail_degrees": [73], "thickness_Å": 5.5, "gauche_bonds_within_the_cell's_tails": 0, "each_molecule's_bonds_to_the_face_Å": ["O–Al 1.75, O–Al 1.76"], "packings_relaxed_with_the_potential": 224, "DFT's_other_packings_above_it_eV_per_molecule": [0.04, 0.04, 0.07], "notes_on_the_results": {"doubts": ["Protons moved as it relaxed. In each cell the molecules have given 2 to the face, where by the equation they give 1. The values are of the relaxed structure."]}}, {"molecules_per_nm²": 2.59, "area_per_molecule_Å²": 38.6, "molecules_in_the_cell": 2, "k_points": "2×3", "energy_of_the_equation_per_molecule_eV": {"rev-vdW-DF2": -6.73, "r²SCAN+rVV10": -7.15, "optB88-vdW": -7.04, "BEEF-vdW": -6.32}, "energy_per_area_in_rev-vdW-DF2_eV_per_nm²": -17.4, "change_of_work_function_eV": {"rev-vdW-DF2": 0.93, "r²SCAN+rVV10": 1.04, "optB88-vdW": 0.96, "BEEF-vdW": 1.12}, "tilt_of_each_tail_degrees": [71, 102], "thickness_Å": 4.4, "gauche_bonds_within_the_cell's_tails": 0, "each_molecule's_bonds_to_the_face_Å": ["O–Al 1.76, O–Al 1.78", "O–Al 1.75, O–Al 1.77"], "packings_relaxed_with_the_potential": 480, "DFT's_other_packings_above_it_eV_per_molecule": [0.04, 0.06], "notes_on_the_results": {"doubts": ["Protons moved as it relaxed. In each cell the molecules have given 4 to the face, where by the equation they give 2. The values are of the relaxed structure."]}}], "between_the_densities": {"molecules_per_nm²_with_the_lowest_energy_per_molecule": {"rev-vdW-DF2": 3.24, "r²SCAN+rVV10": 3.24, "optB88-vdW": 3.24, "BEEF-vdW": 3.24}, "one_density_is_within_0.05_eV_of_the_lowest_in_every_method": true, "energy_of_each_added_molecule_eV": {"from 2.59 to 3.24 per nm²": {"rev-vdW-DF2": -7.1, "r²SCAN+rVV10": -7.6, "optB88-vdW": -7.4, "BEEF-vdW": -6.9}, "from 3.24 to 4.32 per nm²": {"rev-vdW-DF2": -3.0, "r²SCAN+rVV10": -3.4, "optB88-vdW": -3.5, "BEEF-vdW": -2.7}}, "note": "An added molecule's energy is a small difference between two layers, which magnifies their errors several times."}, "structure_of_one_layer": {"molecules_per_nm²": 4.32, "cell_Å": [[8.213, 4.386, 0.0], [-2.343, 4.386, 0.0], [0.0, 0.0, 36.0]], "atoms_Å": ["Al 4.04 2.31 1.20 held", "N 3.22 3.86 1.00 held", "Al 4.31 5.10 1.76 held", "N 3.42 6.78 1.84 held", "Al 5.47 2.94 3.68 held", "N 4.58 4.61 3.64 held", "Al 5.67 5.85 4.51 held", "N 4.78 7.53 4.53 held", "Al 6.83 3.66 6.35", "N 5.95 5.34 6.32", "Al -1.17 2.20 7.22", "N -2.07 3.88 7.24", "Al -2.35 4.41 9.03", "N -0.90 1.67 9.03", "Al 0.15 2.90 9.96", "N -0.69 4.57 9.91", "Al 6.78 3.77 1.20 held", "N 5.96 5.32 1.00 held", "Al -1.16 2.18 1.76 held", "N -2.06 3.85 1.84 held", "Al -0.01 0.02 3.68 held", "N -0.90 1.68 3.64 held", "Al 0.20 2.93 4.51 held", "N -0.70 4.60 4.53 held", "Al 1.37 0.75 6.35", "N 0.47 2.42 6.33", "Al 1.55 3.67 7.22", "N 0.67 5.34 7.26", "Al 0.48 5.86 9.11", "N 1.76 3.07 9.01", "Al 2.03 6.05 11.84", "N 2.03 6.12 10.00", "Al 1.31 0.85 1.20 held", "N 0.48 2.39 1.00 held", "Al 1.58 3.64 1.76 held", "N 0.68 5.31 1.84 held", "Al 2.73 1.48 3.68 held", "N 1.84 3.15 3.64 held", "Al 2.93 4.39 4.51 held", "N 2.04 6.07 4.53 held", "Al 4.10 2.20 6.36", "N 3.20 3.88 6.33", "Al 4.29 5.14 7.21", "N 3.40 6.81 7.26", "Al 3.08 7.27 9.10", "N 4.66 4.64 8.99", "Al 5.70 5.87 9.94", "N 4.80 7.51 9.90", "O 0.33 2.28 11.64", "P 1.49 2.82 12.54", "O 2.61 1.76 12.54", "O 1.87 4.18 12.01", "C 0.88 3.00 14.23", "C 1.91 3.72 15.11", "C 1.40 4.08 16.50", "C 2.42 4.89 17.31", "H 3.76 4.68 9.50", "H 0.62 2.01 14.63", "H -0.05 3.60 14.16", "H 2.23 4.65 14.60", "H 2.82 3.10 15.20", "H 1.13 3.16 17.05", "H 0.46 4.66 16.40", "H 2.05 5.14 18.31", "H 3.36 4.32 17.43", "H 2.66 5.83 16.79", "O 6.89 -0.96 12.50", "P 7.25 0.50 12.66", "O 8.32 0.92 11.60", "O 6.07 1.47 12.55", "C 7.97 0.78 14.29", "C 9.00 -0.23 14.78", "C 9.40 0.06 16.23", "C 10.38 -0.96 16.82", "H 4.62 7.83 10.87", "H 7.11 0.81 14.98", "H 8.39 1.81 14.27", "H 9.89 -0.21 14.12", "H 8.58 -1.25 14.70", "H 8.49 0.09 16.85", "H 9.84 1.07 16.29", "H 10.68 -0.69 17.84", "H 9.92 -1.96 16.86", "H 11.29 -1.04 16.21", "H -0.85 4.89 10.88", "H 2.22 3.83 9.54"]}, "run_times": ["rev-vdW-DF2 relaxation of a molecule in VASP, with the learned potential PET-MAD-S choosing the steps, 4 runs (19 atoms): 325 to 1,616 s each on 32 vCPUs (AMD EPYC).", "single points of a molecule in VASP, in rev-vdW-DF2, optB88-vdW, BEEF-vdW (19 atoms): 177 s on 32 vCPUs (Intel Xeon).", "single points of a molecule in VASP, in r²SCAN+rVV10 (19 atoms): 283 s on 32 vCPUs (AMD EPYC).", "search over packings with the learned potential PET-MAD-S and D3, 21 runs (74 to 118 atoms): 721 to 1,591 s each on 32 vCPUs (AMD EPYC, Intel Xeon).", "rev-vdW-DF2 relaxation in VASP, with the learned potential PET-MAD-S choosing the steps, 13 runs (51 to 118 atoms): 215 to 822 s each on 32 vCPUs (AMD EPYC, Intel Xeon).", "rev-vdW-DF2 relaxation in VASP, with the learned potential PET-MAD-S choosing the steps, 5 runs (32 to 48 atoms): 241 to 1,714 s each on 16 vCPUs (AMD EPYC).", "single points in VASP, in rev-vdW-DF2, optB88-vdW, BEEF-vdW, 4 runs (51 to 118 atoms): 249 to 1,009 s each on 32 vCPUs (AMD EPYC, Intel Xeon).", "single points in VASP, in r²SCAN+rVV10, 6 runs (32 to 118 atoms): 282 to 919 s each on 32 vCPUs (AMD EPYC, Intel Xeon).", "single points in VASP, in rev-vdW-DF2, with spin, 3 runs (51 to 118 atoms): 440 to 590 s each on 32 vCPUs (AMD EPYC).", "single points in VASP, in rev-vdW-DF2, optB88-vdW, BEEF-vdW, 2 runs (32 to 48 atoms): 450 to 920 s each on 16 vCPUs (AMD EPYC).", "search over packings with the learned potential PET-MAD-S and D3, 10 runs (45 to 51 atoms): 270 to 367 s each on 16 vCPUs (AMD EPYC, Intel Xeon)."]}